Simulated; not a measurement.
{"series": "Ni clusters on Rh(111)", "what_changes": "the number of atoms", "about": "These values are gathered from the members' own records, and the series may have further members that aren't given here. A pair of members is compared in the methods that have both. The methods disagree on it if two put it in opposite orders, each by more than any stated margin, and it's otherwise too close to tell if one is within that margin. Signs are counted likewise. A percentage is null where the mean size is within the margin. Agreement between methods doesn't show that they're right.", "quantities": [{"quantity": "binding of the last atom, against a lone adatom, in eV", "methods_and_checks": ["Slab DFT in our DFT code, on the lowest flat and heaped clusters that a search with learned potentials and DFT found. Each semilocal method relaxed those, and any hybrid's or VASP's values are single points. A positive binding is a gain. One that breaks or much stretches a bond of the slab counts as reacted, and is used only where no other was found, or where most clusters react. A cluster is heaped if an atom sits on top of others, or stands over 1.2 Å above one and clearly further from the slab, so an upright one counts. Any other is called flat, and can be tilted, puckered or even three-dimensional. Either may be a saddle. This method missed our own marks against measurements. In r²SCAN+rVV10, dimers' binding on metals had a median error of 47% (0.09 eV; always guessing the measured median gives 34%), too strong in 6 of 14, with the right sign in 10 of 11 changes over 0.1 eV. Lone atoms' binding, nearly all on metals, had a median error of 26% (0.53 eV; always guessing the measured median gives 15%), too strong in 21 of 26, with the right sign in 48 of 62 changes over 0.1 eV. Whether the flat cluster of six is the lower gave the observed wetting in 50 of 59 pairs, and wrongly said 'wets' in 9 and 'does not wet' in 0, while guessing that metals alone are wetted gets 50. No nitride, silica or passivated face was among these. The search can miss a form's lowest cluster, and the slab, its mesh or a sheet's cell can be too small. A search of twice the effort from another seed, on 25 random pairs whose surface mostly stays intact, ended over 0.1 eV lower for 8 of 129 structures and as much higher for 1 (by at most 1.2 eV, or 11% of that one's binding against free atoms). It found 6 forms that the first hadn't, and missed 3. With a denser mesh (and a metal one layer thicker) or a wider sheet, the binding per atom of 12 clusters of four against free atoms moved by at most 0.09 eV (2%). Heaped less flat moved by at most 0.11 eV (10% of its mean size), but for one case whose new search missed the lowest heap, by 2.0 eV."], "members": [{"member": "2 atoms", "note": "Its own record lists doubts.", "PBEsol": 0.35, "r²SCAN+rVV10": 0.28, "RPBE": 0.29}, {"member": "3 atoms", "note": "Its own record lists doubts.", "PBEsol": 0.75, "r²SCAN+rVV10": 0.77, "RPBE": 0.61}, {"member": "4 atoms", "note": "Its own record lists doubts.", "PBEsol": 0.65, "r²SCAN+rVV10": 0.46, "RPBE": 0.5}, {"member": "5 atoms", "note": "Its own record lists doubts.", "PBEsol": 0.86, "r²SCAN+rVV10": 0.82, "RPBE": 0.73}, {"member": "6 atoms", "note": "Its own record lists doubts.", "PBEsol": 0.88, "r²SCAN+rVV10": 0.84, "RPBE": 0.74}], "agreement": {"margin": 0.05, "r²SCAN+rVV10 against PBEsol": {"on_each_member's_sign": {"agree": 5, "disagree": 0}, "on_each_pair's_order": {"agree": 8, "disagree": 0, "too_close_to_tell": 2}, "mean_difference": -0.064, "mean_absolute_difference_as_percent_of_the_mean_size": 10.3, "mean_absolute_difference_in_changes_between_members_as_percent_of_their_mean_size": 35.4}, "RPBE against PBEsol": {"on_each_member's_sign": {"agree": 5, "disagree": 0}, "on_each_pair's_order": {"agree": 9, "disagree": 0, "too_close_to_tell": 1}, "mean_difference": -0.124, "mean_absolute_difference_as_percent_of_the_mean_size": 17.8, "mean_absolute_difference_in_changes_between_members_as_percent_of_their_mean_size": 15.0}}}, {"quantity": "energy per atom over the bulk metal, in eV", "methods_and_checks": ["Slab DFT in our DFT code, on the lowest flat and heaped clusters that a search with learned potentials and DFT found. Each semilocal method relaxed those, and any hybrid's or VASP's values are single points. A positive binding is a gain. One that breaks or much stretches a bond of the slab counts as reacted, and is used only where no other was found, or where most clusters react. A cluster is heaped if an atom sits on top of others, or stands over 1.2 Å above one and clearly further from the slab, so an upright one counts. Any other is called flat, and can be tilted, puckered or even three-dimensional. Either may be a saddle. This method missed our own marks against measurements. In r²SCAN+rVV10, dimers' binding on metals had a median error of 47% (0.09 eV; always guessing the measured median gives 34%), too strong in 6 of 14, with the right sign in 10 of 11 changes over 0.1 eV. Lone atoms' binding, nearly all on metals, had a median error of 26% (0.53 eV; always guessing the measured median gives 15%), too strong in 21 of 26, with the right sign in 48 of 62 changes over 0.1 eV. Whether the flat cluster of six is the lower gave the observed wetting in 50 of 59 pairs, and wrongly said 'wets' in 9 and 'does not wet' in 0, while guessing that metals alone are wetted gets 50. No nitride, silica or passivated face was among these. The search can miss a form's lowest cluster, and the slab, its mesh or a sheet's cell can be too small. A search of twice the effort from another seed, on 25 random pairs whose surface mostly stays intact, ended over 0.1 eV lower for 8 of 129 structures and as much higher for 1 (by at most 1.2 eV, or 11% of that one's binding against free atoms). It found 6 forms that the first hadn't, and missed 3. With a denser mesh (and a metal one layer thicker) or a wider sheet, the binding per atom of 12 clusters of four against free atoms moved by at most 0.09 eV (2%). Heaped less flat moved by at most 0.11 eV (10% of its mean size), but for one case whose new search missed the lowest heap, by 2.0 eV."], "members": [{"member": "2 atoms", "note": "Its own record lists doubts.", "PBEsol": 0.99, "r²SCAN+rVV10": 0.93, "RPBE": 0.79}, {"member": "3 atoms", "note": "Its own record lists doubts.", "PBEsol": 0.8, "r²SCAN+rVV10": 0.72, "RPBE": 0.64}, {"member": "4 atoms", "note": "Its own record lists doubts.", "PBEsol": 0.73, "r²SCAN+rVV10": 0.7, "RPBE": 0.59}, {"member": "5 atoms", "note": "Its own record lists doubts.", "PBEsol": 0.64, "r²SCAN+rVV10": 0.61, "RPBE": 0.51}, {"member": "6 atoms", "note": "Its own record lists doubts.", "PBEsol": 0.58, "r²SCAN+rVV10": 0.54, "RPBE": 0.46}], "agreement": {"margin": 0.04, "r²SCAN+rVV10 against PBEsol": {"on_each_member's_sign": {"agree": 5, "disagree": 0}, "on_each_pair's_order": {"agree": 9, "disagree": 0, "too_close_to_tell": 1}, "mean_difference": -0.048, "mean_absolute_difference_as_percent_of_the_mean_size": 6.4, "mean_absolute_difference_in_changes_between_members_as_percent_of_their_mean_size": 13.3}, "RPBE against PBEsol": {"on_each_member's_sign": {"agree": 5, "disagree": 0}, "on_each_pair's_order": {"agree": 10, "disagree": 0}, "mean_difference": -0.15, "mean_absolute_difference_as_percent_of_the_mean_size": 20.1, "mean_absolute_difference_in_changes_between_members_as_percent_of_their_mean_size": 19.4}}}, {"quantity": "heaped less flat, for the whole cluster (positive if flat is lower), in eV", "methods_and_checks": ["Slab DFT in our DFT code, on the lowest flat and heaped clusters that a search with learned potentials and DFT found. Each semilocal method relaxed those, and any hybrid's or VASP's values are single points. A positive binding is a gain. One that breaks or much stretches a bond of the slab counts as reacted, and is used only where no other was found, or where most clusters react. A cluster is heaped if an atom sits on top of others, or stands over 1.2 Å above one and clearly further from the slab, so an upright one counts. Any other is called flat, and can be tilted, puckered or even three-dimensional. Either may be a saddle. This method missed our own marks against measurements. In r²SCAN+rVV10, dimers' binding on metals had a median error of 47% (0.09 eV; always guessing the measured median gives 34%), too strong in 6 of 14, with the right sign in 10 of 11 changes over 0.1 eV. Lone atoms' binding, nearly all on metals, had a median error of 26% (0.53 eV; always guessing the measured median gives 15%), too strong in 21 of 26, with the right sign in 48 of 62 changes over 0.1 eV. Whether the flat cluster of six is the lower gave the observed wetting in 50 of 59 pairs, and wrongly said 'wets' in 9 and 'does not wet' in 0, while guessing that metals alone are wetted gets 50. No nitride, silica or passivated face was among these. The search can miss a form's lowest cluster, and the slab, its mesh or a sheet's cell can be too small. A search of twice the effort from another seed, on 25 random pairs whose surface mostly stays intact, ended over 0.1 eV lower for 8 of 129 structures and as much higher for 1 (by at most 1.2 eV, or 11% of that one's binding against free atoms). It found 6 forms that the first hadn't, and missed 3. With a denser mesh (and a metal one layer thicker) or a wider sheet, the binding per atom of 12 clusters of four against free atoms moved by at most 0.09 eV (2%). Heaped less flat moved by at most 0.11 eV (10% of its mean size), but for one case whose new search missed the lowest heap, by 2.0 eV."], "members": [{"member": "4 atoms", "note": "Its own record lists doubts.", "PBEsol": 1.02, "r²SCAN+rVV10": 0.74, "RPBE": 0.65}, {"member": "5 atoms", "note": "Its own record lists doubts.", "PBEsol": 1.04, "r²SCAN+rVV10": 0.78, "RPBE": 0.76}, {"member": "6 atoms", "note": "Its own record lists doubts.", "PBEsol": 1.13, "r²SCAN+rVV10": 0.95, "RPBE": 0.87}], "agreement": {"margin": 0.05, "r²SCAN+rVV10 against PBEsol": {"on_each_member's_sign": {"agree": 3, "disagree": 0}, "on_each_pair's_order": {"agree": 2, "disagree": 0, "too_close_to_tell": 1}, "mean_difference": -0.24, "mean_absolute_difference_as_percent_of_the_mean_size": 22.6, "mean_absolute_difference_in_changes_between_members_as_percent_of_their_mean_size": 90.9}, "RPBE against PBEsol": {"on_each_member's_sign": {"agree": 3, "disagree": 0}, "on_each_pair's_order": {"agree": 2, "disagree": 0, "too_close_to_tell": 1}, "mean_difference": -0.303, "mean_absolute_difference_as_percent_of_the_mean_size": 28.5, "mean_absolute_difference_in_changes_between_members_as_percent_of_their_mean_size": 100.0}}}]}